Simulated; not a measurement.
{"reaction": "MoBr4 + SiH2 → Mo(SiH2Br)Br3", "what": "Insertion in the gas: SiH2 inserts into the Mo–Br bond.", "about": "One reaction of two uncharged molecules in the gas. The first is a precursor for atomic layer or chemical vapour deposition, a fragment of one or the product of its earlier exchanges, and the other a co-reactant, etchant, by-product or radical that it may meet. Such reactions run where doses overlap, and are only analogues of those on a surface. The reaction was listed by rule, so the same pair may react faster in another way, and its molecules may never have been made. Each is taken as a monomer, though some, such as BH3 and many of Al's, dimerise. Formulas show which atoms are joined, and no multiple bonds.", "method": {"program": "PySCF 2.15.1, in Gaussian basis sets with density fitting. Elements beyond Kr have scalar-relativistic core potentials, and lighter ones no relativity.", "search": "The learned potential OrbMol-v2 searched each molecule's shapes, conformers and spins. It sought the path from random guesses with the bonds half made, and by drawing the free molecules together, and followed each saddle down on both sides. Isomers of one complex are taken to interconvert freely.", "structures": "The lowest few forms of each molecule and the lowest path's saddles were relaxed in ωB97X-D3(BJ), in def2-TZVP with def2-SVP on C and H. So were that path's intermediates, and the reactants' complex and the deepest one where the potential binds them by over 34 kJ/mol, in one whole spin. That functional also gave the harmonic vibrations (by finite differences), the dipoles, the Mayer bond orders and the Hirshfeld charges, whose free atoms are spherical, spin-restricted Hartree–Fock ones.", "energies": "Single points on those structures in def2-TZVPD, with no counterpoise correction. ωB97M-V is the main method, and each molecule has the spin that is lowest in it. Open shells are unrestricted, and so is a singlet saddle, pair's complex or molecule with a partly filled d shell, where ωB97X-D3(BJ) finds that lower. Those states were tested for stability only in that functional, from which the others start. The d⁰ molecules of Cr, Ru and Os were tested too, unless a doubt says otherwise, but are taken as open shells only where all four functionals prefer that by 8 kJ/mol or more, since exact exchange favours it. Other singlet molecules are restricted and untested. r²SCAN has no exact exchange, and usually puts barriers too low. Spin–orbit coupling is left out, but for the levels of free O, OH and halogen atoms, which are from separate first-order PBE0 runs in our DFT code.", "CCSD(T)": "On restricted Hartree–Fock orbitals with a frozen core, in def2-TZVPP, plus MP2's change on going to def2-QZVPP. It isn't extrapolated to a complete basis. Transition metals' outer s and p shells, and the d shells of Ga to Br and In to I, are correlated in these valence bases with no counterpoise correction, which overbinds their saddles and complexes (by up to 26 kJ/mol, or 39%, in a few tests in MP2).", "thermal_terms": "Ideal gases at 1 bar, of rigid rotors with unscaled harmonic vibrations, each in one conformer. The entropy of modes under about 100 cm⁻¹ is damped by Grimme's formula. All the methods share these terms.", "rates": "Transition-state theory from the free reactants over each saddle, with Eckart's tunnelling. That is in series with their meeting, as hard spheres 5 Å across, and with the products' parting, by detailed balance with such a meeting (or for a single product, with its falling apart at kT/h). They're forward rates, in the limit of high pressure, with any complex in a steady state. An error of 10 kJ/mol changes one eightfold at 300 °C. The shared entropies' error can be tenfold too, and isn't in the spread."}, "known_errors": ["Against measurements on small molecules, ωB97M-V missed three of our five marks. Its reaction enthalpies are off by 7 kJ/mol on average (8%) in 27 cases with no transition metal, which passed, and by 20 (24%) in 14 with one, which missed. Its 16 rates of abstraction are off threefold on average, which passed. Its 12 other rates are off twentyfold, and their changes between like cases by 106%, which missed. The worst are its only two of transition metals: Ti(NMe2)4 with NH3 is ten million times too slow, for no known reason, and Fe(CO)4 with H2, which changes spin, 20,000 times too fast. Its 20 activation energies are off by 7 kJ/mol (42%), which missed. In that order CCSD(T), which lacks that Ti case, is off by 6%, 16%, elevenfold, eightfold and 21%. Four more cases have no calculated rate. Nearly all the rates are of silanes and germanes, and none is of Mo, W, Ru, Rh or Ir, nor of an exchange between centres, a silylation, an addition to an oxo or a transfer of O.", "In 47 random cases with a rate, most of them small, a separate search from other random starts gave one over ten times higher in 1 (2%), by 300,000 times, and over ten times lower in 2.", "DFT refines only the potential's lowest saddle for a stage, unless that fails. "], "molecules": {"MoBr4": {"spin": "triplet", "other_spins_over_it_kJ_mol": {"singlet, as one determinant that mixes spins (⟨S²⟩ is 1.00 in ωB97M-V), so the pure spin's gap can be twice this": {"ωB97M-V": 33.7, "PW6B95-D3(BJ)": 31.6, "PBE0-D3(BJ)": 34.6, "r²SCAN-D4": 41.5}}, "reacting_bonds": ["Mo–Br 2.36 Å, order 1.17"], "charges_e": ["Mo +0.49"], "dipole_D": 0.0, "symmetry_number": 12}, "SiH2": {"spin": "singlet", "dipole_D": 0.27, "symmetry_number": 2}, "Mo(SiH2Br)Br3": {"spin": "triplet", "other_spins_over_it_kJ_mol": {"singlet, as one determinant that mixes spins (⟨S²⟩ is 1.00 in ωB97M-V), so the pure spin's gap can be twice this": {"ωB97M-V": 37.7, "PW6B95-D3(BJ)": 32.1, "PBE0-D3(BJ)": 34.6, "r²SCAN-D4": 37.2}}, "reacting_bonds": ["Mo–Si 2.44 Å, order 1.03", "Si–Br 2.22 Å, order 1.10"], "charges_e": ["Mo +0.41", "Si +0.14"], "dipole_D": 1.57, "symmetry_number": 1}}, "the_parted_bond_in_the_product": "Mo–Br 3.75 Å, order 0.06", "reaction_enthalpy_at_298_K_kJ_mol": {"ωB97M-V": -228.1, "PW6B95-D3(BJ)": -231.3, "PBE0-D3(BJ)": -244.5, "r²SCAN-D4": -240.7, "CCSD(T)": -229.0, "range": "16.4 kJ/mol, 7% of their mean size", "signs": "agree"}, "of_which_zero_point_kJ_mol": 16.6, "reaction_entropy_at_298_K_J_mol_K": -142.7, "ωB97M-V_reaction_free_energy_at_1_bar_kJ_mol": {"100 °C": -174.3, "200 °C": -159.3, "300 °C": -144.3, "400 °C": -129.3}, "paths": [{"whole_spin": "triplet", "tries": 64, "path": "The lowest found. A lower one may exist.", "stages": [{"no_saddle_in_DFT": "On the potential the free reactants can fall together into the product with no barrier. ωB97X-D3(BJ) single points at 27 places on that approach, from -27 to -270 kJ/mol over those molecules in their lowest spins, rise by 4 kJ/mol, so there may be a barrier of up to about that, but a search from their top found no saddle of this reaction."}], "lowest_complexes_found": [{"what": "the reactants' complex", "enthalpy_over_the_free_reactants_at_298_K_kJ_mol": {"ωB97M-V": -102.3, "PW6B95-D3(BJ)": -114.7, "PBE0-D3(BJ)": -119.8, "r²SCAN-D4": -113.0, "range": "17.5 kJ/mol, 16% of their mean size", "signs": "agree"}, "entropy_at_298_K_J_mol_K": -140.9, "parting": ["Mo–Br 2.46 Å, order 0.80"], "forming": ["Mo–Si 3.04 Å, order 0.29", "Si–Br 2.48 Å, order 0.62"], "other_bonds_between_the_two": ["Mo–H 1.90 Å, order 0.36"], "charge_on_the_first_reactants_atoms_e": 0.08, "spin_on_them": 1.96}]}], "rates": {"no_saddle": "The methods enter only by the reaction's free energy, so their agreement says nothing of the rate's error.", "°C": [100, 200, 300, 400], "log10_rate_constant_cm3_per_molecule_and_s": {"hard spheres": [-9.4, -9.3, -9.3, -9.3]}, "ωB97M-V_log10_chance_per_collision": [0.0, 0.0, 0.0, 0.0], "ωB97M-V_limited_at_300_°C_by": "the reactants' meeting, so this is only a ceiling, and the need to line up can make the real rate far lower"}, "doubts": ["A single product has to lose its energy in collisions, so at a reactor's low pressure the rate can be far lower, or the product may fall apart in another way."], "notes_on_the_results": {"doubts": ["A stage of the triplet path has no saddle in DFT, and its rate takes that stage to be no bottleneck."]}, "run_times": ["search over shapes, conformers and spins, with the learned potential OrbMol-v2, 3 runs (3 to 8 atoms): 13 to 39 s each on 4 vCPUs (AMD EPYC, Intel Xeon).", "ωB97X-D3(BJ) relaxations and vibrations, and single points in four functionals, in PySCF, 2 runs (5 to 8 atoms): 6,673 to 13,639 s each on 16 vCPUs (AMD EPYC, Intel Xeon).", "ωB97X-D3(BJ) relaxations and vibrations, and single points in four functionals, in PySCF (3 atoms): 13 s on 4 vCPUs (AMD EPYC).", "search for a reaction's path, with the learned potential OrbMol-v2 (8 atoms): 120 s on 16 vCPUs (Intel Xeon).", "ωB97X-D3(BJ) single points along a path, and a saddle search from its top, in PySCF (8 atoms): 6,134 s on 8 vCPUs (AMD EPYC).", "ωB97X-D3(BJ) relaxation of a complex, its vibrations, and single points in four functionals, in PySCF (8 atoms): 2,726 s on 8 vCPUs (AMD EPYC).", "CCSD(T) in a triple-zeta basis, and MP2 in that and a quadruple-zeta one, in PySCF, 2 runs (5 to 8 atoms): 3,244 to 14,470 s each on 32 vCPUs (AMD EPYC, Intel Xeon).", "CCSD(T) in a triple-zeta basis, and MP2 in that and a quadruple-zeta one, in PySCF (3 atoms): 7 s on 4 vCPUs (AMD EPYC)."]}